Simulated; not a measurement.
{"formula": "V3MoS6", "space_group": "P6_322", "property": "altermagnetism and spin splitting", "method": {"name": "r²SCAN", "program": "dft", "known_error": "Its classing of a given order agreed with a second analysis for all 137 antiferromagnets in our tests, so it is as sure as the calculated order and structure."}, "notes": ["The remaining notes are on the crystal's structure and ground state.", "r²SCAN can give a metal moments that are too large, or that the real one lacks, and can choose the wrong order."], "caution": "The crystal's structure or ground state is in some doubt; see the notes after the results.", "structure": {"cell": {"a": 5.575, "c": 12.04}, "sites": [["Mo", "2c", "1/3", "2/3", 0.25], ["V", "2a", 0, 0, 0], ["V", "4f", "1/3", "2/3", 0.5017], ["S", "12i", 0.0014, 0.334, 0.1212]], "relaxed_in": "r²SCAN", "starting_structure": "a guess, made by putting other elements into a known structure and scaling its cell"}, "values": {"is_altermagnet": false, "largest_spin_moment_within_a_sphere_μB": 0.69, "best_other_order_less_best_altermagnet_meV_per_magnetic_atom": -17}, "ground_state": {"method": "r²SCAN", "program": "dft", "energy_above_hull_meV_per_atom": 183, "magnetic_order": "antiferromagnetic"}, "notes_on_the_results": {"notes": ["In the calculated order, spins are opposed in all of the Mo–V2 pairs at 3.03 Å and in 2/3 of the V1–V2 pairs at 3.22 Å. An element's sites are numbered as they come in the structure. The real crystal's pattern can be another.", "It isn't an altermagnet, since a translation takes one spin's atoms to the other's, which makes the two spins' bands the same at every k-point. Of the orders that were searched, the best altermagnet lies 17 meV per Mo or V atom higher. That compares the best order of each sort on the structure and k-points of the search's rougher runs, and so leaves out what each gains by relaxing.", "The remaining notes are on the crystal's structure and ground state.", "The ground state's bands, in r²SCAN, touch or overlap only slightly, and that functional can close a real gap."]}}